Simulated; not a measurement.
{"formula": "Pa2RhC2", "space_group": "I4/mmm", "property": "orbital make-up of the electronic states", "method": {"name": "r²SCAN, with Löwdin's projections of the states", "program": "our DFT code", "known_error": "In our tests on 61 crystals, our DFT code and VASP agreed within 0.05 eV on a centre and 1 point on a share nine times in ten, but another choice of orbitals often changes a share by 10 to 60% of itself, and typically moves a centre by 0.1 eV, or by 0.3 for an early metal's d and 0.7 for a metal's p."}, "notes": ["Our DFT code projects the states on free atoms' orbitals, made orthogonal by Löwdin's method, and our own script averages over energy, so counts and shares are approximate.", "A shell's centre is the mean energy of the middle 80% of its filled states, over all its element's atoms, and its marks are the means around their 10% and 90% points. Its count includes its share of the bonds, so a formally empty shell has one too.", "Energies are from the Fermi level, and states are counted down to −12 eV, or −17 for Pa 6d and C 2p. A shell may have gaps between its marks, so its centre is a mean and needn't be a level. Weight in a distant band can pull a mark far out, and the centre too.", "In reality the 5f states of Pa are much changed by spin–orbit coupling and by correlation, which are left out, so their figures are only a rough guide.", "Densities of states are of both spins, and are converged to about 5%, except beside narrow peaks and in dips. Those at the Fermi level are averaged over about 0.1 eV, so beside a steep edge they take in its tail.", "The rest of the states lies in shells that aren't named, such as most elements' outer s, or in no orbital, as between the atoms. Most metals' empty p shells aren't projected on, so their neighbours' counts and shares take in part of that weight.", "The d shell of Pa is wide enough to take in part of the neighbours' states, so its weight in the filled states and at the Fermi level can be too high.", "The remaining notes are on the crystal's structure and ground state.", "Few compounds of Pa have been made, so a missing competing phase is likelier than usual.", "DFT can miss strong correlation in the 5f bands of protactinium, so the real states at the Fermi level may be quite different."], "structure": {"cell": {"a": 3.536, "c": 12.66}, "sites": [["Pa", "4e", 0, 0, 0.353], ["Rh", "2a", 0, 0, 0], ["C", "4e", 0, 0, 0.1699]], "relaxed_in": "r²SCAN", "starting_structure": "a guess, made by putting other elements into another crystal's structure, and relaxing or resizing it with learned potentials"}, "values": {"filled_shells": {"Pa 6d": {"electrons_per_atom": 2.7, "centre_eV": null, "lower_mark_eV": null, "upper_mark_eV": -1.2}, "Pa 5f": {"electrons_per_atom": 1.5, "centre_eV": -1.99, "lower_mark_eV": -5.2, "upper_mark_eV": -0.5}, "Rh 4d": {"electrons_per_atom": 8.1, "centre_eV": -2.93, "lower_mark_eV": -4.6, "upper_mark_eV": -1.3}, "C 2p": {"electrons_per_atom": 2.9, "centre_eV": -3.0, "lower_mark_eV": -4.9, "upper_mark_eV": -1.3}}, "states_at_the_fermi_level_per_eV_per_atom": 0.52, "mean_states_per_eV_per_atom_in_ranges_from_the_fermi_level": {"−1.5 to 0 eV": 0.56, "−0.3 to 0 eV": 0.38, "0 to 0.3 eV": 0.59, "0 to 1.5 eV": 2.26}, "shares_at_the_fermi_level_percent": {"Pa 5f": 50, "Pa 6d": 28, "Rh 4d": 7, "C 2p": 6, "the rest": 9}, "states_at_the_fermi_level_per_eV_per_atom_of_its_element": {"Pa 6d": 0.37, "Pa 5f": 0.65, "Rh 4d": 0.18, "C 2p": 0.074}}, "ground_state": {"method": "r²SCAN", "program": "our DFT code", "energy_above_hull_meV_per_atom": 0, "magnetic_order": "none"}, "notes_on_the_results": {"notes": ["Part of Pa 6d lies far down, among the s bands, which pull its lower mark down to −9.7 eV, and can pull its centre too, which comes out at −3.75 eV, so neither is given as a value.", "Within 1.5 eV of the Fermi level the density of states, per eV and atom and averaged over about 0.1 eV, is highest (4.08) at +1.20 eV. Within 1.5 eV of the Fermi level it is lowest (0.14) at −0.50 eV."]}, "run_times": {"this_property": ["Our DFT code, r²SCAN single point with density of states (5 atoms, 10×10×10 k-mesh, 19×19×19 k-mesh for the density of states): 13 s on 16 vCPUs (Intel Xeon)."]}}